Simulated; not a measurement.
{"formula": "Ag2B2Se3S", "space_group": "C2", "property": "surface energy and band edges", "of": {"face": "(1 1 -1)", "terminations": ["Se, with B at 0.21 Å beneath it as cut", "S, with Ag at 0.16 Å beneath it as cut"]}, "method": {"name": "r²SCAN on a slab", "program": "dft"}, "notes": ["The cut breaks 5.5 Ag–Se (2.61 to 2.67 Å), 2.8 B–S (1.92 Å) and 2.8 B–Se (2.10 Å) bonds per nm², besides 2.8 Ag–Ag (3.20 Å) contacts, for the two new faces together.", "The slab's two sides differ, so its energy and stress are their means, and any pair of numbers is in the order of the terminations.", "The slab is bare and stoichiometric. A learned potential (PET-OMat) chose its cut.", "The remaining notes are on the crystal's structure and ground state.", "r²SCAN puts Cu's and Ag's filled d levels too high, so such a compound's gap is typically 0.6 to 1.1 eV too narrow, and can close."], "caution": "Some of these results are doubtful; see the notes after them.", "values": {"mean_surface_energy_J_per_m2": null, "ionisation_energy_eV": null, "electron_affinity_eV": null}, "structure": {"cell": {"a": 10.327, "b": 5.816, "c": 5.63, "beta": 120.14}, "sites": [["Ag", "4c", 0.1112, 0, 0.8799], ["B", "4c", 0.1215, 0.4686, 0.3835], ["Se", "2a", 0, 0.6316, 0], ["Se", "4c", 0.2601, 0.2323, 0.3364], ["S", "2b", 0, 0.3084, 0.5]], "relaxed_in": "r²SCAN", "starting_structure": "a guess, made by putting other elements into a known structure and scaling its cell", "slab": {"atoms": 40, "thickness_A": 20.2, "surface_cell": {"a": 5.93, "b": 6.13, "gamma": 95.7}}}, "ground_state": {"method": "r²SCAN", "program": "dft", "energy_above_hull_meV_per_atom": 64, "magnetic_order": "none"}, "notes_on_the_results": {"notes": ["As cut, the slab has an electric field inside, from a polar cut or from charge that passes between its sides, and it wasn't relaxed. Another termination of this face needn't have one. Such a field tilts a slab's levels, and makes its energy depend on its thickness. So its figures are unreliable, and none is given as a value.", "The remaining notes are on the crystal's structure and ground state.", "The crystal's relaxation moved far from the starting structure."], "on_the_method": {"known_error": "None applies, since it gives no value."}}, "run_times": {"this_property": ["The learned potential PET-OMat, first guess at the structure, which DFT may not use (8 atoms): 8 s on 4 vCPUs (AMD EPYC).", "The learned potential PET-OMat, screening and relaxations of candidate slabs, 5 runs (at most 128 atoms): from 90 s (1 face) to 6.8 min (14 faces) on 16 vCPUs (AMD EPYC), summing to 14 min.", "r²SCAN single point, 16 runs (cell with vacuum): from 14 s (24 atoms, 16 k-points) to 57 s (80 atoms, 8 k-points) on 16 vCPUs (AMD EPYC), summing to 8.1 min.", "r²SCAN single point, 7 runs: from 10 s (8 atoms, 80 k-points) to 25 s (24 atoms, 9 k-points, cell with vacuum) on 4 vCPUs (AMD EPYC), summing to 1.9 min.", "r²SCAN relaxation in a fixed cell, 8 runs (cell with vacuum): from 16 s (24 atoms, 9 k-points, 6 steps) to 94 s (72 atoms, 6 k-points, 7 steps) on 16 vCPUs (AMD EPYC), summing to 7.0 min.", "r²SCAN single point with band energies, 4 runs (cell with vacuum): from 60 s (40 atoms, 16 k-points, bands at 38 k-points) to 3.2 min (80 atoms, 8 k-points, bands at 18 k-points) on 16 vCPUs (AMD EPYC), summing to 9.4 min.", "r²SCAN single point with band energies, 2 runs (8 atoms, bands at 1 k-point): 8 s (4×4×4 k-mesh) and 8 s (48 k-points) on 4 vCPUs (AMD EPYC).", "HSE06 single point with band energies (8 atoms, 4×4×4 k-mesh, bands at 2 k-points): 22 s on 16 vCPUs (AMD EPYC).", "HSE06 single point, 3 runs (cell with vacuum): from 42 s (24 atoms, 9 k-points) to 2.6 min (48 atoms, 6 k-points) on 16 vCPUs (AMD EPYC), summing to 5.0 min.", "Together these used 12 vCPU-hours.", "These runs were for 8 cuts of its faces together."]}}